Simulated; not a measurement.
{"material": "amorphous Ge₂₃Sb₂₂Se₃₅.₈Te₁₉.₂", "family": "chalcogenide glasses", "design": {"Ge": 23, "As": 0, "Sb": 22, "Si": 0, "Ga": 0, "chalcogens": {"Se": 65, "Te": 35}}, "nominal_atomic_percent": {"Ge": 23, "Sb": 22, "Se": 35.75, "Te": 19.25}, "method": "One small cell of this glass, which a learned potential quenched from the melt. r²SCAN-D3 in the DFT code relaxed the atoms without spin, in a cell whose volume the potential had set, and HSE06 was run on the result. A gap lies between a cell's highest filled and lowest empty levels at Γ. The gap without tail states leaves about four orbitals per hundred atoms out of each band. The formation energy is from the elements' crystals, with no correction. The quench is many orders of magnitude faster than any real melt's, and the glass has no hydrogen or pores, so a deposited film may be denser or lighter. This composition may crystallise or unmix when it is really melted. In tests r²SCAN-D3 lowered the potential's resting cells by 20 to 75 meV/atom, so the potential's structures are approximate.", "check_against_measurements": "None of these values has been checked against measurements.", "atoms_in_the_cell": {"Ge": 19, "Sb": 18, "Se": 29, "Te": 15}, "shows_crystalline_order": false, "formation_energy_ev_per_atom": -0.088, "r2scan_gap_ev": 0.76, "r2scan_gap_without_tail_states_ev": 1.193, "hse06_gap_ev": 1.048, "hse06_gap_without_tail_states_ev": 1.527, "relaxation": {"converged": true, "steps": 19, "energy_change_ev": -2.934, "largest_force_left_ev_per_angstrom": 0.052}, "structure_from_the_learned_potential": {"cubic_cell_side_angstrom": 13.598, "positions_angstrom": {"Ge": [[1.615, 10.525, 8.183], [1.812, 5.496, 12.085], [9.362, 3.152, 6.027], [8.586, 12.033, 9.012], [9.402, 2.023, 2.493], [11.659, 9.968, 12.699], [1.305, 2.611, 9.526], [8.82, 0.929, 12.96], [6.731, 7.822, 8.999], [9.139, 2.038, 9.616], [7.773, 1.835, 7.547], [5.301, 6.827, 12.457], [6.953, 8.594, 13.087], [5.116, 4.436, 6.57], [3.748, 12.483, 2.012], [13.54, 4.947, 4.994], [0.826, 3.899, 7.235], [6.641, 11.5, 10.622], [10.348, 10.571, 8.04]], "Sb": [[13.359, 8.622, 1.791], [3.133, 12.879, 11.157], [8.169, 7.822, 1.805], [3.065, 10.011, 10.389], [5.469, 10.504, 5.1], [3.143, 7.556, 6.309], [11.324, 7.026, 7.313], [8.754, 5.612, 11.378], [12.992, 1.057, 4.883], [11.541, 4.978, 12.063], [11.276, 3.647, 9.447], [5.927, 4.826, 0.563], [1.581, 2.022, 13.162], [7.633, 12.275, 2.304], [11.956, 12.296, 1.788], [2.826, 3.262, 3.493], [13.255, 12.183, 8.976], [1.528, 10.732, 4.472]], "Se": [[5.497, 0.001, 10.431], [11.7, 6.448, 4.826], [10.07, 11.498, 0.119], [11.397, 7.844, 0.234], [5.313, 10.062, 9.024], [11.861, 10.144, 3.265], [2.982, 3.479, 11.263], [1.538, 12.936, 3.12], [12.949, 1.981, 10.76], [9.609, 8.851, 6.61], [5.237, 3.412, 4.428], [10.079, 13.501, 10.177], [7.856, 2.795, 11.469], [11.908, 11.914, 6.78], [3.023, 7.403, 12.923], [5.689, 2.836, 8.22], [7.741, 9.986, 3.662], [0.794, 8.504, 7.194], [12.984, 3.19, 3.378], [5.303, 6.193, 10.169], [2.971, 5.242, 7.588], [7.578, 13.076, 7.107], [2.296, 0.461, 8.962], [7.337, 1.628, 1.346], [3.71, 9.79, 3.274], [8.532, 5.337, 0.421], [2.876, 11.697, 6.501], [11.569, 2.376, 6.759], [9.111, 4.007, 3.767]], "Te": [[12.019, 9.745, 9.982], [0.452, 10.753, 13.567], [9.096, 5.245, 7.806], [2.06, 6.243, 3.93], [0.696, 4.5, 0.62], [11.033, 2.137, 0.444], [5.671, 6.79, 2.531], [5.511, 13.167, 4.093], [5.889, 10.944, 13.249], [8.718, 8.635, 11.124], [3.961, 1.614, 1.044], [9.877, 13.473, 3.907], [6.351, 6.767, 6.313], [13.524, 6.284, 10.474], [2.054, 1.873, 5.932]]}}, "structure_relaxed_by_dft": {"cubic_cell_side_angstrom": 13.598, "positions_angstrom": {"Ge": [[1.899, 10.235, 8.489], [1.832, 5.328, 12.282], [9.49, 3.326, 6.001], [8.753, 12.218, 8.914], [9.356, 1.917, 2.41], [10.901, 10.287, 12.236], [1.665, 2.435, 9.463], [8.629, 0.848, 12.787], [6.931, 8.058, 8.968], [9.486, 2.217, 9.615], [8.054, 2.032, 7.569], [5.319, 6.858, 12.453], [6.786, 8.675, 13.319], [5.155, 4.428, 6.345], [3.468, 12.392, 2.312], [13.515, 4.936, 4.781], [0.608, 4.115, 7.169], [7.114, 11.615, 10.81], [10.574, 10.758, 7.89]], "Sb": [[13.233, 9.179, 1.286], [3.581, 12.704, 11.47], [8.125, 7.795, 1.875], [3.65, 9.907, 10.512], [5.211, 10.32, 5.046], [3.037, 7.388, 5.979], [11.435, 7.251, 6.801], [8.848, 5.71, 11.257], [12.799, 1.005, 4.943], [11.553, 5.112, 12.186], [11.686, 3.779, 9.665], [5.953, 4.729, 0.309], [1.644, 1.764, 13.156], [7.365, 12.209, 2.231], [11.476, 12.488, 1.834], [2.66, 3.006, 3.495], [13.551, 11.807, 9.464], [1.233, 10.527, 4.738]], "Se": [[5.776, 0.084, 10.622], [11.871, 6.638, 4.317], [9.392, 11.621, 0.506], [11.217, 8.21, 13.586], [5.713, 10.358, 9.017], [11.825, 10.242, 3.204], [3.147, 3.303, 11.592], [1.197, 12.727, 3.347], [13.189, 1.856, 10.6], [9.817, 9.214, 6.239], [5.152, 3.118, 4.357], [10.317, 0.035, 10.065], [7.975, 2.904, 11.328], [12.525, 12.011, 7.037], [3.049, 7.19, 13.135], [6.021, 3.165, 8.171], [7.472, 9.896, 3.615], [1.062, 8.123, 7.797], [12.893, 3.067, 3.293], [5.271, 6.6, 10.075], [3.06, 5.123, 7.4], [7.728, 13.355, 7.045], [2.405, 0.047, 9.302], [7.306, 1.641, 1.288], [3.362, 9.512, 3.371], [8.497, 5.388, 0.257], [2.787, 11.512, 6.642], [11.597, 2.456, 6.764], [9.16, 3.923, 3.717]], "Te": [[11.897, 9.326, 9.663], [13.477, 11.411, 13.163], [9.21, 5.52, 7.403], [2.063, 6.0, 3.55], [0.668, 4.194, 0.693], [10.963, 1.882, 0.358], [5.783, 6.349, 2.59], [5.125, 13.073, 4.389], [5.558, 10.913, 0.154], [8.524, 8.747, 11.344], [3.891, 1.414, 1.266], [9.698, 13.467, 4.023], [6.057, 6.901, 6.12], [0.062, 6.455, 10.742], [1.693, 1.832, 6.14]]}}, "run_times": ["a learned potential's quench at 0.5 K/ps in LAMMPS, 4 melts to a run, 4 runs (400 atoms): 6,429 to 6,613 s each on 4 vCPUs (AMD EPYC).", "a learned potential's quench of 6 small cells in LAMMPS (82 atoms): 292 s on 4 vCPUs (AMD EPYC).", "r²SCAN-D3 relaxation, 6 runs (80 to 83 atoms): 157 to 565 s each on 16 vCPUs (AMD EPYC).", "r²SCAN-D3 single point, 6 runs (80 to 83 atoms): 9 to 19 s each on 16 vCPUs (AMD EPYC).", "HSE06 single point, 6 runs (80 to 83 atoms): 44 to 93 s each on 16 vCPUs (AMD EPYC, Intel Xeon)."]}